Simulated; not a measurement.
{"title": "I dissolved in TiN, between its sites and at its vacancies", "series": ["I in conducting nitrides, at vacancies", "I in conducting nitrides, between the sites", "Light impurities in TiN, at N vacancies", "Light impurities in TiN, at Ti vacancies", "Light impurities in TiN, between the sites"], "method": "Plane-wave PAW DFT in VASP 6.6.1, in a neutral periodic cell of the ideal crystal, of fixed size, with no spin–orbit coupling. The supercells have no spin, though PBEsol tested the guest's main structures for a moment. The learned potentials PET-OMat-S 1.0 and PET-MAD-S 1.6 proposed structures and shaped the optimiser's steps, and give none of the values. r²SCAN relaxed them with quicker settings: a coarse 2×2×2 k-mesh, a smearing of 0.2 eV, a cutoff of 400 eV, and softer PAW datasets, some with fewer semicore shells. Those also gave the guest's force constants, by central differences with the host held still. Its final energies are single points at 500 eV, with the recommended or harder datasets, on a 5×5×5 mesh in the coarse mesh's density (Harris's energy), extrapolated from a smearing of 0.1 eV to none. For those each structure was given any symmetry that it had within 0.1 Å, and stretched to those datasets' lattice, which was relaxed at 800 eV. r²SCAN+rVV10, PBEsol and RPBE gave single points at those structures on the coarse mesh, stretched to each one's own lattice (for r²SCAN+rVV10 only to first order, by the pressure), and take r²SCAN's correction for the mesh and its force constants. Each relaxed its own gases and elements.", "search": "Each potential relaxed the guest from starts all over the crystal and within 2.8 Å of each vacancy, and shook the lowest forms. Forms with a neighbour of another element in the vacancy, and the guest at that neighbour's site, were also sought. r²SCAN screened the unlike low ones by single points, and relaxed the likeliest. A lower form can be missed, and the guest meets no other defect or guest. Twenty random cases were searched again, harder and from another seed but with the same potentials. They gave no lower interstitial, and one trap that was 0.04 eV lower. ", "definitions": "A solution energy is that of putting one guest atom in the crystal, in the lowest form found, and is positive where that costs energy. It's static unless it has the zero-point energies, of the guest and the gas alone. At a vacancy the guest may take the empty site or lie beside it, and the removed atom joins its own pure element (N₂ gas; hexagonal close-packed Ti), so those energies are lower in a crystal that is poor in that element, and the sites are not for one equilibrium. A binding energy is that gained when an interstitial guest meets a vacancy that is already there. A solubility is the guests per host atom in equilibrium with 1 bar of each named gas, for an ideal gas and guests that don't meet. Above about −2 it only says how far the guest's activity must fall for the solution to be dilute, and any compound that the guest forms with the host would cap it. Values at a temperature count the guest's own harmonic vibrations and its equivalent places, but not the host's vibrations, expansion, melting or changes of phase, which can be worth a decade or two. A relaxation volume is the defect's swelling of the crystal at a fixed shape: the rise in the cell's pressure times its volume, over the bulk modulus for an even scaling of the perfect crystal. A free crystal's can differ much where the crystal is anisotropic or its atoms shift under pressure, and a small one even in sign. The strain energy is roughly what the even swelling would release, and hasn't been taken off.", "known_errors": "We found no sound measurement for this sort of guest and host, so these values are unchecked. In tests, a still finer mesh moved solution and binding energies by up to 0.07 eV (6%) in eight cases, harder datasets at 600 eV by up to 0.04 eV (1%) in six, and a self-consistent density moved five solution energies by up to 0.03 eV (1%). Seventeen metals' vacancies were within 3% of a second program's. The fine mesh's own correction can be 0.6 eV (20 to 60%), so the other methods, which borrow it, aren't wholly independent. The cell's size wasn't tested. Relaxation volumes come from the coarse mesh, and were up to 12% off for five interstitials, and probably about 20% for copper's vacancy, though one doubtful test gave 50%.", "doubts": ["Some of these results are doubtful; see the notes after them."], "host": {"name": "TiN", "structure": "rock salt", "space_group": "Fm-3m (225)", "r²SCAN lattice constants, Å": [4.239, 4.239, 4.239], "r²SCAN bulk modulus, under a uniform stretch with no relaxation, GPa": 293, "supercell": "128 sites, about 12 Å or more from their images", "formation energy, eV per atom": {"r²SCAN": -1.93, "r²SCAN+rVV10": -2.02, "PBEsol": -1.93, "RPBE": -1.51}, "r²SCAN mean Bader charges, e": {"Ti": 1.81, "N": -1.81}}, "forms": {"as an interstitial": {"solution energy, eV": {"from I₂ gas": {"static": {"r²SCAN": 15.0, "r²SCAN+rVV10": 14.93, "PBEsol": 14.22, "RPBE": 14.11}, "with zero-point energies": {"r²SCAN": 15.04, "r²SCAN+rVV10": 14.96, "PBEsol": 14.26, "RPBE": 14.15}}, "from HI, leaving H₂": {"static": {"r²SCAN": 15.08, "r²SCAN+rVV10": 14.99, "PBEsol": 14.31, "RPBE": 14.15}, "with zero-point energies": {"r²SCAN": 15.11, "r²SCAN+rVV10": 15.03, "PBEsol": 14.34, "RPBE": 14.19}}}, "agreement": "r²SCAN, r²SCAN+rVV10, PBEsol and RPBE put the static solution energy from I₂ gas from 14.11 to 15.00 eV, a spread of 6% of r²SCAN's value.", "log₁₀ of the solubility in this form": {"under I₂": {"100 °C": {"r²SCAN": -207.7, "r²SCAN+rVV10": -206.8, "PBEsol": -197.3, "RPBE": -195.8}, "400 °C": {"r²SCAN": -117.2, "r²SCAN+rVV10": -116.7, "PBEsol": -111.4, "RPBE": -110.6}, "800 °C": {"r²SCAN": -75.2, "r²SCAN+rVV10": -74.9, "PBEsol": -71.6, "RPBE": -71.1}}, "under HI and H₂": {"100 °C": {"r²SCAN": -209.4, "r²SCAN+rVV10": -208.3, "PBEsol": -199.0, "RPBE": -197.0}, "400 °C": {"r²SCAN": -118.4, "r²SCAN+rVV10": -117.8, "PBEsol": -112.6, "RPBE": -111.5}, "800 °C": {"r²SCAN": -76.1, "r²SCAN+rVV10": -75.7, "PBEsol": -72.5, "RPBE": -71.8}}}, "r²SCAN's lowest form": {"form": "The guest is on a site of N, 0.17 Å from its centre. Site with no atom of its own within 0.7 Å: N (2.8 Å from the guest). An atom of N (2.9 Å from the guest) lies off the sites, or shares one. An atom of N (2.9 Å from the guest) lies off the sites, or shares one.", "guest's nearest atoms' distances, Å": {"Ti": [2.47, 2.47, 2.48, 2.48, 2.54, 2.54], "N": [2.87, 2.87, 2.97, 2.97, 2.97, 2.97, 3.11, 3.11, 3.11, 3.11, 3.11, 3.11, 3.18]}, "guest's Bader charge, e": -0.55, "guest's Bader volume, Å³": 20.0, "quanta of the guest's vibrations, meV": [27, 30, 31], "relaxation volume, Å³": 34.6, "strain energy of the fixed cell, eV": 0.9, "atoms around the guest (x y z from it, Å)": "Ti -2.46 0.14 -0.14; Ti 2.46 0.14 -0.14; Ti 0.00 -2.44 -0.42; Ti 0.00 0.42 2.44; Ti 0.00 0.16 -2.54; Ti 0.00 2.54 -0.16; N 0.00 -1.51 2.44; N 0.00 -2.44 1.51; N 2.15 0.17 2.04; N 2.15 -2.04 -0.17; N -2.15 -2.04 -0.17; N -2.15 0.17 2.04; N 0.00 2.37 2.01; N 0.00 -2.01 -2.37; N -2.13 0.12 -2.25; N -2.13 2.25 -0.12; N 2.13 2.25 -0.12; N 2.13 0.12 -2.25; N 0.00 2.25 -2.25"}}, "at the N vacancy": {"lone vacancy's formation energy, eV": {"r²SCAN": 3.05, "r²SCAN+rVV10": 3.25, "PBEsol": 2.83, "RPBE": 2.11}, "solution energy, with the making of the vacancy, eV": {"from I₂ gas": {"static": {"r²SCAN": 11.53, "r²SCAN+rVV10": 11.53, "PBEsol": 10.8, "RPBE": 10.42}, "with zero-point energies": {"r²SCAN": 11.57, "r²SCAN+rVV10": 11.57, "PBEsol": 10.84, "RPBE": 10.46}}, "from HI, leaving H₂": {"static": {"r²SCAN": 11.61, "r²SCAN+rVV10": 11.6, "PBEsol": 10.89, "RPBE": 10.46}, "with zero-point energies": {"r²SCAN": 11.65, "r²SCAN+rVV10": 11.63, "PBEsol": 10.92, "RPBE": 10.5}}}, "binding energy, eV": {"static": {"r²SCAN": 6.52, "r²SCAN+rVV10": 6.65, "PBEsol": 6.25, "RPBE": 5.81}, "with zero-point energies": {"r²SCAN": 6.52, "r²SCAN+rVV10": 6.65, "PBEsol": 6.25, "RPBE": 5.81}}, "agreement": "r²SCAN, r²SCAN+rVV10, PBEsol and RPBE put the static binding energy from 5.81 to 6.65 eV, a spread of 13% of r²SCAN's value.", "log₁₀ of the vacancies per host atom that would trap half of the guests": {"100 °C": {"r²SCAN": -87.2, "r²SCAN+rVV10": -89.0, "PBEsol": -83.6, "RPBE": -77.6}, "400 °C": {"r²SCAN": -48.0, "r²SCAN+rVV10": -49.0, "PBEsol": -45.9, "RPBE": -42.7}, "800 °C": {"r²SCAN": -29.8, "r²SCAN+rVV10": -30.4, "PBEsol": -28.5, "RPBE": -26.5}}, "in r²SCAN": {"form": "The guest is on a site of N, 0.0 Å from its centre.", "guest's nearest atoms' distances, Å": {"Ti": [2.47, 2.47, 2.47, 2.47, 2.47, 2.47], "N": [3.02, 3.02, 3.02, 3.02, 3.02, 3.02, 3.02, 3.02, 3.02, 3.02, 3.02, 3.02]}, "guest's Bader charge, e": -0.56, "guest's Bader volume, Å³": 19.6, "quanta of the guest's vibrations, meV": [30, 30, 30], "relaxation volume, Å³": 24.3, "strain energy of the fixed cell, eV": 0.44, "atoms around the guest (x y z from it, Å)": "Ti -2.47 0.00 0.00; Ti 0.00 -2.47 0.00; Ti 0.00 0.00 2.47; Ti 0.00 0.00 -2.47; Ti 0.00 2.47 0.00; Ti 2.47 0.00 0.00; N 0.00 2.14 2.14; N 0.00 -2.14 -2.14; N 2.14 0.00 2.14; N 2.14 -2.14 0.00; N -2.14 0.00 -2.14; N -2.14 2.14 0.00; N 2.14 2.14 0.00; N 2.14 0.00 -2.14; N 0.00 2.14 -2.14; N -2.14 -2.14 0.00; N -2.14 0.00 2.14; N 0.00 -2.14 2.14"}}, "at the Ti vacancy": {"lone vacancy's formation energy, eV": {"r²SCAN": 3.05, "r²SCAN+rVV10": 3.24, "PBEsol": 3.66, "RPBE": 2.8}, "solution energy, with the making of the vacancy, eV": {"from I₂ gas": {"static": {"r²SCAN": 13.25, "r²SCAN+rVV10": 13.13, "PBEsol": 12.78, "RPBE": 12.59}, "with zero-point energies": {"r²SCAN": 13.28, "r²SCAN+rVV10": 13.16, "PBEsol": 12.81, "RPBE": 12.62}}, "from HI, leaving H₂": {"static": {"r²SCAN": 13.33, "r²SCAN+rVV10": 13.19, "PBEsol": 12.87, "RPBE": 12.63}, "with zero-point energies": {"r²SCAN": 13.36, "r²SCAN+rVV10": 13.22, "PBEsol": 12.9, "RPBE": 12.66}}}, "binding energy, eV": {"static": {"r²SCAN": 4.8, "r²SCAN+rVV10": 5.04, "PBEsol": 5.1, "RPBE": 4.32}, "with zero-point energies": {"r²SCAN": 4.81, "r²SCAN+rVV10": 5.05, "PBEsol": 5.11, "RPBE": 4.33}}, "agreement": "r²SCAN, r²SCAN+rVV10, PBEsol and RPBE put the static binding energy from 4.32 to 5.10 eV, a spread of 16% of r²SCAN's value.", "log₁₀ of the vacancies per host atom that would trap half of the guests": {"100 °C": {"r²SCAN": -65.1, "r²SCAN+rVV10": -68.3, "PBEsol": -69.1, "RPBE": -58.6}, "400 °C": {"r²SCAN": -36.2, "r²SCAN+rVV10": -38.0, "PBEsol": -38.4, "RPBE": -32.6}, "800 °C": {"r²SCAN": -22.8, "r²SCAN+rVV10": -23.9, "PBEsol": -24.2, "RPBE": -20.5}}, "in r²SCAN": {"form": "The guest is on a site of Ti, 0.42 Å from its centre.", "guest's nearest atoms' distances, Å": {"N": [2.27, 2.41, 2.41, 2.41, 2.41, 2.69], "Ti": [2.61, 2.61, 2.61, 2.61]}, "guest's Bader charge, e": 0.26, "guest's Bader volume, Å³": 17.2, "quanta of the guest's vibrations, meV": [22, 22, 29], "relaxation volume, Å³": 16.6, "strain energy of the fixed cell, eV": 0.21, "atoms around the guest (x y z from it, Å)": "N -2.27 0.00 0.00; N 0.53 2.35 0.00; N 0.53 0.00 -2.35; N 0.53 0.00 2.35; N 0.53 -2.35 0.00; Ti -1.64 0.00 -2.02; Ti -1.64 2.02 0.00; Ti -1.64 -2.02 0.00; Ti -1.64 0.00 2.02; N 2.69 0.00 0.00; Ti 0.45 2.17 2.17; Ti 0.45 -2.17 -2.17; Ti 0.45 2.17 -2.17; Ti 0.45 -2.17 2.17; Ti 2.57 0.00 2.12; Ti 2.57 -2.12 0.00; Ti 2.57 2.12 0.00; Ti 2.57 0.00 -2.12; N -1.70 2.12 -2.12; N -1.70 -2.12 2.12; N -1.70 2.12 2.12; N -1.70 -2.12 -2.12"}}}, "notes_on_the_results": {"doubts": ["The fixed cell holds 0.90 eV of strain with the lowest interstitial, and in a larger one its energy would probably be lower by half of that or more.", "The fixed cell holds 0.44 eV of strain with the guest at the N vacancy, and in a larger one its energy would probably be lower by half of that or more."]}, "run_times": ["a perfect crystal, relaxed in r²SCAN in VASP, 3 runs (2 atoms): 111 to 251 s each on 32 vCPUs (AMD EPYC).", "a perfect crystal, relaxed in PBEsol in VASP, 2 runs (2 atoms): 52 to 151 s each on 32 vCPUs (AMD EPYC).", "a perfect crystal, relaxed in RPBE in VASP, 2 runs (2 atoms): 71 to 138 s each on 32 vCPUs (AMD EPYC).", "a perfect crystal, relaxed in r²SCAN+rVV10 in VASP, 2 runs (2 atoms): 106 to 262 s each on 32 vCPUs (AMD EPYC).", "a reference gas, relaxed in r²SCAN in VASP, with its vibrations, 4 runs (2 atoms): 191 to 381 s each on 16 vCPUs (AMD EPYC, Intel Xeon).", "a reference gas, relaxed in PBEsol in VASP, with its vibrations, 4 runs (2 atoms): 65 to 195 s each on 16 vCPUs (AMD EPYC).", "a reference gas, relaxed in RPBE in VASP, with its vibrations, 4 runs (2 atoms): 65 to 185 s each on 16 vCPUs (AMD EPYC).", "a reference gas, relaxed in r²SCAN+rVV10 in VASP, with its vibrations, 4 runs (2 atoms): 435 to 1,448 s each on 16 vCPUs (AMD EPYC, Intel Xeon).", "single points in r²SCAN and r²SCAN+rVV10 in VASP, with Bader charges by critic2, and r²SCAN's levels on the fine mesh, 7 runs (127 to 129 atoms): 2,379 to 5,494 s each on 32 vCPUs (AMD EPYC, Intel Xeon).", "a PBEsol single point in VASP, on the coarse mesh, 7 runs (127 to 129 atoms): 940 to 2,198 s each on 16 vCPUs (AMD EPYC, Intel Xeon).", "a RPBE single point in VASP, on the coarse mesh, 7 runs (127 to 129 atoms): 913 to 1,448 s each on 16 vCPUs (AMD EPYC, Intel Xeon).", "a search for forms and paths with the learned potential PET-OMat-S 1.0, which only proposes structures (129 atoms): 4,111 s on 8 vCPUs (AMD EPYC).", "a search for forms and paths with the learned potential PET-MAD-S 1.6, which only proposes structures (129 atoms): 4,344 s on 8 vCPUs (AMD EPYC).", "the choice of the next runs, with any further paths from the learned potential PET-OMat-S 1.0, 6 runs: 2 to 7 s each on 4 vCPUs (AMD EPYC, Intel Xeon).", "a r²SCAN single point in VASP, to screen a proposed structure, 38 runs (128 to 129 atoms): 565 to 1,710 s each on 16 vCPUs (AMD EPYC, Intel Xeon).", "a r²SCAN relaxation in VASP, with the guest's force constants, 5 runs (128 to 129 atoms): 2,096 to 5,708 s each on 32 vCPUs (AMD EPYC, Intel Xeon).", "a r²SCAN search for a saddle in VASP, with the guest's force constants and a descent to its ends, 2 runs (129 atoms): 5,464 to 8,671 s each on 32 vCPUs (Intel Xeon).", "PBEsol single points in VASP, with and without spin, 4 runs (128 to 129 atoms): 2,347 to 2,696 s each on 16 vCPUs (AMD EPYC).", "a search for single sites' forms with the learned potential PET-MAD-S 1.6, which only proposes structures, 2 runs (127 atoms): 473 to 630 s each on 4 vCPUs (AMD EPYC).", "a search for single sites' forms with the learned potential PET-OMat-S 1.0, which only proposes structures, 2 runs (127 atoms): 373 to 538 s each on 4 vCPUs (AMD EPYC).", "a r²SCAN relaxation in VASP, 2 runs (127 atoms): 1,274 to 1,331 s each on 32 vCPUs (AMD EPYC).", "a search for the guest's forms at a vacancy with the learned potential PET-OMat-S 1.0, which only proposes structures, 4 runs (128 atoms): 128 to 149 s each on 8 vCPUs (AMD EPYC).", "a search for the guest's forms at a vacancy with the learned potential PET-MAD-S 1.6, which only proposes structures, 2 runs (128 atoms): 182 to 236 s each on 8 vCPUs (AMD EPYC)."]}